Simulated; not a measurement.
{"material": "I4₁/amd WB(001) on Fm-3m GeTe(100)", "family": "metals on semiconductors and insulators", "design": {"substrate": "GeTe Fm-3m", "film": "WB", "fit": 1}, "method": "One abrupt interface between two stoichiometric slabs in vacuum, at 0 K, with the film strained to the substrate. Indices are on the axes of each space group's standard setting. Each crystal was relaxed beforehand in r²SCAN+rVV10 in VASP. The learned potential PET-MAD ranked its faces and endings, and with D3 chose the arrangement, and but for magnetic metals and some other magnets set the film's thinning and inner displacements and each slab's far face, which DFT holds as they are. r²SCAN+rVV10 in our DFT code (PAW, 480 eV, dipole correction) relaxed up to 6 Å on each side of the interface, and the same atoms of each slab alone, for up to three pairs of endings. The values are those of the pair with the highest work of separation less the cost of its two cuts, which is the potential's less what the bare slabs gain in DFT. Band edges are those of the unstrained bulk crystals in HSE06, plus any spin–orbit shift from r²SCAN in VASP, lined up by the atoms' potentials in each slab's middle, and followed to the interface along any field there.", "check_against_measurements": {"summary": "The barriers were compared with published measurements on 249 pairs, whatever face was measured and with a pair's two barriers related by its measured gap, and were 0.45 eV off for electrons and 0.53 for holes (root mean square), with the largest misses on wide gaps. Their differences between two substrates under one metal beat predicting none, though for electrons only narrowly without the gaps of over 5 eV, but those between two metals on one substrate didn't: they were 0.44 eV off against 0.38, though 70% of those measured at 0.2 eV or more had the right sign. The works were compared with those of 62 pairs, mostly from liquid drops on ceramics or glass and then raised by 28% (the median by which the solid metals' calculated surface energies exceed their liquids' measured surface tensions), and were 0.76 J/m² too high on average, most of all on nitrides, SiC and diamond, and their differences were worse than predicting none (1.04 against 0.54 J/m²). The dipole is unchecked. Where two metals' barriers were calculated to differ by 0.65 eV or more, the measured difference was typically a third of that, so a ranking of metals is the calculation's, and may not hold in real contacts. The 25 electron barriers that were calculated at 0.6 eV or less, with 1.5 eV or more for holes, were 0.5 eV too low on average. About a fifth of the library was added after this comparison: most of its magnets, ordered alloys and semimetals, every crystal of over 24 atoms, and those with Pr, Nd or a noble gas. Eleven electron barriers with those metals, seven of them Cr's, were then 0.77 eV off, or 0.43 without Cr on BN, which was 2.2 eV too low. Three more were stopped unfinished.", "properties": {"electron barrier": {"bar": "missed, with an error in a change of substrate of 0.63 eV, against a bar of 0.40 and 1.31 for predicting no change", "least_change_taken_as_resolved": "0.65 eV"}, "hole barrier": {"bar": "missed, with an error in a change of substrate of 0.80 eV, against a bar of 0.40 and 1.71 for predicting no change", "least_change_taken_as_resolved": "0.8 eV"}}, "failed": {"a barrier's change between two metals on one substrate": "an error of 0.44 eV, against a bar of 0.40 and 0.38 for predicting no change", "work of separation": "an error in a change of 1.04 J/m², against a bar of 0.45 and 0.54 for predicting no change"}}, "known_limit": "Against measurements of liquid metals on crystals with a gap, this method's works of separation did worse than predicting no change. They are those of ideal, clean faces, and can be many times the measured ones, above all on diamond, SiC and nitrides. Our DFT code often warns that a k-mesh, which is shifted off Γ, lacks the crystal's symmetry. For 107 bulk crystals with that warning, the HSE06 gaps were within 0.1 eV of VASP's. Its effect on the slabs is untested.", "warnings": ["Spin–orbit coupling may close or invert GeTe's gap, which these edges don't allow for, so they may be out by a few tenths of an eV.", "Nothing tests how far the two crystals would react in time, or whether this interface could be grown. Other faces, endings or oxygen contents can give very different values."], "caution": "Some of these results are doubtful; see the notes after them.", "substrate": {"formula": "GeTe", "space_group": "Fm-3m", "lattice_lengths_A": [5.945, 5.945, 5.945], "face": "(100)", "cells_in_the_ending": 1, "outer_planes_before_relaxing": "GeTe, GeTe at 3.0 Å", "on_the_relaxed_bare_face": "each element's outermost atom lies at a depth of 0.0 Å for Te and 0.2 Å for Ge", "hse06_gap_eV": 0.28, "r2scan_rvv10_gap_without_spin_orbit_coupling_eV": 0.12, "spin_orbit_coupling_included": true, "bare_ionisation_energy_eV": 4.32, "bare_electron_affinity_eV": 4.04}, "film": {"formula": "WB", "space_group": "I4_1/amd", "lattice_lengths_A": [3.123, 3.123, 16.836], "face": "(001)", "cells_in_the_ending": 1, "outer_planes_before_relaxing": "B, W at 0.7 Å, W at 2.5 Å", "on_the_relaxed_bare_face": "each element's outermost atom lies at a depth of 0.0 Å for B and 0.5 Å for W", "note": "The lattice lengths are the unstrained crystal's, and the bare levels the strained film's.", "bare_work_function_eV": 4.67}, "fit": "9 cells of WB(001) on 5 of GeTe(100), with [100] along [01-3], in 88.3 Å² and 188 atoms; the film is strained by +0.3% and +0.3% in the plane and −0.1% along its normal", "values": {"electron_barrier_eV": 0.41, "hole_barrier_eV": -0.13, "work_of_separation_J_per_m2": 1.7, "shortest_distance_across_A": 2.25, "interface_dipole_eV": 0.22}, "standard_errors": {"electron_barrier_eV": 0.2, "hole_barrier_eV": 0.2, "interface_dipole_eV": 0.2}, "definitions": {"electron_barrier_eV": "The substrate's conduction edge less the Fermi level.", "hole_barrier_eV": "The Fermi level less the substrate's valence edge.", "work_of_separation_J_per_m2": "The energy to part the interface into two relaxed slabs, with the film still strained.", "shortest_distance_across_A": "The shortest distance between an atom of the substrate and one of the film.", "interface_dipole_eV": "How far joining raises the film's levels against the substrate's, from where a common vacuum level puts them.", "standard_errors": "Rough allowances for tied endings, a field in a slab, charge in r²SCAN's bands or a semimetal's gap on the k-mesh. They aren't statistical, and leave out the method's own error."}, "search": ["the learned potential PET-MAD, with D3's dispersion, relaxed 32 placings, and has a work of separation of 1.49 J/m² for this one", "GeTe ends, before relaxing and in one cell of its face, in GeTe, GeTe at 3.0 Å", "WB ends, before relaxing and in one cell of its face, in B, W at 0.7 Å, W at 2.5 Å"], "other_endings": [], "bonding": "shortest distance across 2.25 Å (B–Ge, the film's atom first); contacts within 1.17 times their covalent radii and 0.7 Å of both atoms' shortest: B–Ge 3.4 per nm² at 2.25–2.34 Å, B–Te 2.3 per nm² at 2.43–2.44 Å, W–Ge 7.9 per nm² at 2.55–2.81 Å, W–Te 5.7 per nm² at 2.78–2.93 Å", "structure": {"cell_A": [[4.204, 8.407, 0.0], [-8.407, 4.204, 0.0], [0.0, 0.0, 48.0]], "symbols": "Ge Te Ge Te Ge Te Ge Te Ge Te Ge Te Ge Te Ge Te Ge Te Ge Te Ge Te Ge Te Ge Te Ge Te Ge Te Ge Te Ge Te Ge Te Ge Te Ge Te Ge Te Ge Te Ge Te Ge Te Ge Te Ge Te Ge Te Ge Te Ge Te Ge Te Ge Te Ge Te Ge Te Ge Te Ge Te Ge Te Ge Te Ge Te Ge Te Ge Te B W W B B W W B B W W B B W W B B W W B B W W B B W W B B W W B B W W B B W W B B W W B B W W B B W W B B W W B B W W B B W W B B W W B B W W B B W W B B W W B B W W B B W W B B W W B B W W B B W W B B W W B B W W B", "substrate_atoms": 80, "positions_from_the_learned_potential_A": [[-2.1, 6.47, 6.72], [-4.2, 4.08, 6.55], [-4.21, 4.3, 9.38], [-2.1, 6.2, 9.5], [-2.1, 6.31, 12.52], [-4.2, 4.2, 12.52], [-4.2, 4.2, 15.49], [-2.1, 6.31, 15.49], [-2.1, 6.31, 18.47], [-4.2, 4.2, 18.47], [-4.2, 4.2, 21.44], [-2.1, 6.31, 21.44], [-2.1, 6.54, 24.28], [-4.18, 4.18, 24.31], [-4.45, 5.48, 28.24], [-2.1, 5.93, 27.0], [-2.1, 10.68, 6.72], [-4.2, 8.29, 6.55], [-4.21, 8.5, 9.38], [-2.1, 10.41, 9.5], [-2.1, 10.51, 12.52], [-4.2, 8.41, 12.52], [-4.2, 8.41, 15.49], [-2.1, 10.51, 15.49], [-2.1, 10.51, 18.47], [-4.2, 8.41, 18.47], [-4.2, 8.41, 21.44], [-2.1, 10.51, 21.44], [-2.08, 10.73, 24.27], [-4.19, 8.36, 24.4], [-3.81, 9.18, 28.49], [-5.48, 3.07, 27.75], [-6.3, 6.47, 6.72], [-4.2, 12.49, 6.55], [-0.0, 0.09, 9.38], [-6.3, 6.2, 9.5], [-6.31, 6.31, 12.52], [0.0, 0.0, 12.52], [0.0, 0.0, 15.49], [-6.31, 6.31, 15.49], [-6.31, 6.31, 18.47], [0.0, 0.0, 18.47], [0.0, 0.0, 21.44], [-6.31, 6.31, 21.44], [-6.31, 6.56, 24.29], [-4.19, 12.56, 24.43], [-8.01, 4.59, 28.06], [-6.75, 7.02, 27.75], [2.1, 6.47, 6.72], [0.0, 4.08, 6.55], [-0.0, 4.3, 9.38], [2.1, 6.2, 9.5], [2.1, 6.31, 12.52], [0.0, 4.2, 12.52], [0.0, 4.2, 15.49], [2.1, 6.31, 15.49], [2.1, 6.31, 18.47], [0.0, 4.2, 18.47], [0.0, 4.2, 21.44], [2.1, 6.31, 21.44], [2.11, 6.53, 24.27], [-0.02, 4.18, 24.32], [-0.97, 3.76, 28.23], [1.65, 6.42, 28.37], [-2.1, 2.27, 6.72], [0.0, 8.29, 6.55], [-0.0, 8.5, 9.38], [-2.1, 2.0, 9.5], [-2.1, 2.1, 12.52], [0.0, 8.41, 12.52], [0.0, 8.41, 15.49], [-2.1, 2.1, 15.49], [-2.1, 2.1, 18.47], [0.0, 8.41, 18.47], [0.0, 8.41, 21.44], [-2.1, 2.1, 21.44], [-2.1, 2.32, 24.26], [-0.0, 8.34, 24.41], [-1.17, 8.19, 28.38], [-2.32, 1.56, 27.72], [-3.22, 10.65, 41.45], [-5.32, 9.94, 40.97], [-3.22, 10.65, 39.15], [-2.52, 8.55, 38.52], [-3.92, 9.25, 37.43], [-6.02, 8.55, 36.74], [-3.92, 9.25, 34.97], [-1.82, 9.95, 34.28], [-2.51, 8.55, 33.23], [-4.63, 7.85, 32.55], [-2.51, 8.52, 30.73], [-4.61, 7.84, 30.2], [-6.02, 5.04, 41.45], [-8.13, 4.34, 40.97], [-6.02, 5.04, 39.15], [-5.32, 2.94, 38.52], [-6.72, 3.64, 37.43], [-4.62, 11.35, 36.74], [-6.72, 3.64, 34.98], [-4.62, 4.34, 34.29], [-5.32, 2.94, 33.22], [-3.22, 10.64, 32.54], [-5.33, 2.94, 30.6], [-3.23, 10.63, 30.2], [-4.62, 7.84, 41.45], [-6.72, 7.14, 40.97], [-4.62, 7.85, 39.15], [-3.92, 5.74, 38.52], [-5.32, 6.45, 37.43], [-7.42, 5.75, 36.74], [-5.32, 6.45, 34.98], [-3.22, 7.15, 34.28], [-3.92, 5.74, 33.22], [-6.02, 5.04, 32.58], [-3.93, 5.74, 30.7], [-6.04, 5.04, 30.31], [-0.42, 9.24, 41.45], [-2.52, 8.54, 40.97], [-0.42, 9.25, 39.15], [0.28, 7.15, 38.52], [-1.12, 7.85, 37.43], [-3.22, 7.15, 36.74], [-1.11, 7.85, 34.98], [0.98, 8.55, 34.28], [0.28, 7.15, 33.21], [-1.81, 6.44, 32.57], [0.27, 7.15, 30.7], [-1.82, 6.45, 30.23], [-3.22, 3.64, 41.45], [-5.32, 2.94, 40.97], [-3.22, 3.64, 39.15], [-2.52, 1.54, 38.52], [-3.92, 2.24, 37.43], [-1.82, 9.95, 36.74], [-3.92, 2.24, 34.98], [-1.82, 2.94, 34.28], [-2.52, 1.54, 33.22], [-0.41, 9.26, 32.56], [-2.51, 1.55, 30.6], [-0.41, 9.25, 30.28], [-1.82, 6.44, 41.45], [-3.92, 5.74, 40.97], [-1.82, 6.45, 39.15], [-1.12, 4.34, 38.52], [-2.52, 5.04, 37.43], [-4.62, 4.34, 36.74], [-2.52, 5.04, 34.98], [-0.41, 5.74, 34.28], [-1.12, 4.34, 33.22], [-3.23, 3.63, 32.56], [-1.12, 4.34, 30.7], [-3.21, 3.66, 30.24], [2.38, 7.84, 41.45], [0.28, 7.14, 40.97], [2.39, 7.85, 39.15], [-5.32, 9.95, 38.52], [1.68, 6.45, 37.43], [-0.42, 5.75, 36.74], [1.69, 6.44, 34.97], [-4.62, 11.35, 34.27], [-5.32, 9.95, 33.21], [0.99, 5.04, 32.56], [-5.32, 9.95, 30.69], [0.97, 5.03, 30.2], [-0.42, 2.24, 41.45], [-2.52, 1.54, 40.97], [-0.42, 2.24, 39.15], [-8.12, 4.34, 38.52], [-1.12, 0.84, 37.43], [0.98, 8.55, 36.74], [-1.12, 0.84, 34.98], [-7.42, 5.74, 34.28], [-8.12, 4.34, 33.21], [2.38, 7.85, 32.55], [-8.13, 4.34, 30.71], [2.39, 7.85, 30.2], [0.98, 5.04, 41.45], [-1.12, 4.34, 40.97], [0.99, 5.04, 39.15], [-6.72, 7.15, 38.52], [0.28, 3.64, 37.43], [-1.82, 2.94, 36.74], [0.29, 3.64, 34.98], [-6.02, 8.55, 34.27], [-6.72, 7.14, 33.21], [-0.42, 2.24, 32.58], [-6.72, 7.14, 30.64], [-0.41, 2.23, 30.31]], "relaxed_positions_A": [[-2.1, 6.47, 6.72], [-4.2, 4.08, 6.55], [-4.21, 4.3, 9.38], [-2.1, 6.2, 9.5], [-2.1, 6.31, 12.52], [-4.2, 4.2, 12.52], [-4.2, 4.2, 15.49], [-2.1, 6.31, 15.49], [-2.1, 6.31, 18.47], [-4.2, 4.2, 18.47], [-4.2, 4.2, 21.44], [-2.1, 6.31, 21.44], [-2.1, 6.53, 24.26], [-4.19, 4.18, 24.32], [-4.47, 5.45, 28.26], [-2.12, 5.99, 27.0], [-2.1, 10.68, 6.72], [-4.2, 8.29, 6.55], [-4.21, 8.5, 9.38], [-2.1, 10.41, 9.5], [-2.1, 10.51, 12.52], [-4.2, 8.41, 12.52], [-4.2, 8.41, 15.49], [-2.1, 10.51, 15.49], [-2.1, 10.51, 18.47], [-4.2, 8.41, 18.47], [-4.2, 8.41, 21.44], [-2.1, 10.51, 21.44], [-2.08, 10.7, 24.28], [-4.21, 8.39, 24.42], [-3.83, 9.17, 28.55], [-5.63, 3.09, 27.75], [-6.3, 6.47, 6.72], [-4.2, 12.49, 6.55], [-0.0, 0.09, 9.38], [-6.3, 6.2, 9.5], [-6.31, 6.31, 12.52], [0.0, 0.0, 12.52], [0.0, 0.0, 15.49], [-6.31, 6.31, 15.49], [-6.31, 6.31, 18.47], [0.0, 0.0, 18.47], [0.0, 0.0, 21.44], [-6.31, 6.31, 21.44], [-6.31, 6.53, 24.27], [-4.2, 12.58, 24.44], [-7.94, 4.77, 28.2], [-6.71, 7.13, 27.76], [2.1, 6.47, 6.72], [0.0, 4.08, 6.55], [-0.0, 4.3, 9.38], [2.1, 6.2, 9.5], [2.1, 6.31, 12.52], [0.0, 4.2, 12.52], [0.0, 4.2, 15.49], [2.1, 6.31, 15.49], [2.1, 6.31, 18.47], [0.0, 4.2, 18.47], [0.0, 4.2, 21.44], [2.1, 6.31, 21.44], [2.12, 6.51, 24.25], [-0.01, 4.18, 24.33], [-1.0, 3.81, 28.23], [1.64, 6.48, 28.44], [-2.1, 2.27, 6.72], [0.0, 8.29, 6.55], [-0.0, 8.5, 9.38], [-2.1, 2.0, 9.5], [-2.1, 2.1, 12.52], [0.0, 8.41, 12.52], [0.0, 8.41, 15.49], [-2.1, 2.1, 15.49], [-2.1, 2.1, 18.47], [0.0, 8.41, 18.47], [0.0, 8.41, 21.44], [-2.1, 2.1, 21.44], [-2.1, 2.27, 24.28], [0.01, 8.38, 24.41], [-1.15, 8.16, 28.52], [-2.24, 1.53, 27.72], [-3.23, 10.65, 41.5], [-5.33, 9.95, 41.01], [-3.23, 10.65, 39.2], [-2.53, 8.55, 38.57], [-3.93, 9.25, 37.48], [-6.03, 8.55, 36.79], [-3.93, 9.25, 35.02], [-1.83, 9.96, 34.31], [-2.53, 8.55, 33.26], [-4.64, 7.86, 32.59], [-2.53, 8.53, 30.78], [-4.62, 7.85, 30.26], [-6.03, 5.05, 41.5], [-8.14, 4.35, 41.01], [-6.03, 5.05, 39.2], [-5.33, 2.95, 38.57], [-6.73, 3.65, 37.48], [-4.63, 11.36, 36.79], [-6.73, 3.65, 35.03], [-4.63, 4.35, 34.32], [-5.33, 2.95, 33.26], [-3.23, 10.66, 32.59], [-5.35, 2.95, 30.64], [-3.24, 10.65, 30.26], [-4.63, 7.85, 41.5], [-6.74, 7.15, 41.01], [-4.63, 7.85, 39.2], [-3.93, 5.75, 38.57], [-5.33, 6.45, 37.48], [-7.43, 5.75, 36.79], [-5.33, 6.45, 35.02], [-3.23, 7.16, 34.32], [-3.93, 5.75, 33.26], [-6.03, 5.05, 32.62], [-3.94, 5.74, 30.74], [-6.05, 5.05, 30.37], [-0.43, 9.25, 41.5], [-2.53, 8.55, 41.01], [-0.43, 9.25, 39.2], [0.27, 7.15, 38.57], [-1.13, 7.85, 37.48], [-3.23, 7.15, 36.79], [-1.13, 7.86, 35.03], [0.97, 8.56, 34.32], [0.27, 7.16, 33.26], [-1.82, 6.44, 32.62], [0.25, 7.15, 30.75], [-1.83, 6.45, 30.27], [-3.23, 3.64, 41.5], [-5.33, 2.94, 41.01], [-3.23, 3.65, 39.2], [-2.53, 1.55, 38.57], [-3.93, 2.25, 37.48], [-1.83, 9.95, 36.79], [-3.93, 2.25, 35.03], [-1.83, 2.95, 34.32], [-2.52, 1.55, 33.26], [-0.41, 9.27, 32.6], [-2.51, 1.56, 30.64], [-0.42, 9.27, 30.33], [-1.83, 6.45, 41.5], [-3.93, 5.75, 41.01], [-1.83, 6.45, 39.2], [-1.13, 4.35, 38.57], [-2.53, 5.05, 37.48], [-4.63, 4.35, 36.79], [-2.53, 5.05, 35.03], [-0.42, 5.75, 34.32], [-1.13, 4.35, 33.27], [-3.24, 3.64, 32.61], [-1.13, 4.34, 30.74], [-3.23, 3.66, 30.32], [2.37, 7.85, 41.5], [0.27, 7.15, 41.01], [2.38, 7.85, 39.2], [-5.33, 9.95, 38.57], [1.67, 6.45, 37.48], [-0.43, 5.75, 36.79], [1.67, 6.45, 35.03], [-4.63, 11.36, 34.31], [-5.33, 9.96, 33.25], [0.97, 5.06, 32.61], [-5.32, 9.96, 30.74], [0.96, 5.04, 30.29], [-0.43, 2.24, 41.5], [-2.53, 1.54, 41.01], [-0.43, 2.25, 39.2], [-8.14, 4.35, 38.57], [-1.13, 0.85, 37.48], [0.97, 8.55, 36.79], [-1.13, 0.85, 35.03], [-7.43, 5.75, 34.33], [-8.14, 4.35, 33.27], [2.37, 7.86, 32.61], [-8.13, 4.37, 30.75], [2.39, 7.88, 30.29], [0.97, 5.05, 41.5], [-1.13, 4.35, 41.01], [0.97, 5.05, 39.2], [-6.73, 7.15, 38.57], [0.27, 3.65, 37.48], [-1.83, 2.95, 36.79], [0.27, 3.65, 35.03], [-6.03, 8.55, 34.32], [-6.73, 7.15, 33.26], [-0.43, 2.25, 32.62], [-6.73, 7.17, 30.68], [-0.42, 2.25, 30.37]], "largest_force_eV_per_A": 0.031}, "notes_on_the_results": {"warnings": ["The Fermi level has reached r²SCAN's own valence band, whose carriers hold it back, so the barriers are less sure. The edges are read just behind the relaxed atoms.", "A negative barrier's size isn't reliable, since the edges were corrected after the charge had settled, and the k-mesh misses the band's extremum. It means that there is little or no barrier, and that the other is about the gap.", "The joined cell has rearranged, moving an atom of Ge in GeTe by 1.6 Å, and another search could end elsewhere."]}, "run_times": ["structure search with the learned potential PET-MAD and D3 (188 atoms): 375 s on 16 vCPUs (Intel Xeon).", "r²SCAN+rVV10 potentials and edges of a bulk crystal in our DFT code (2 atoms): 3 s on 16 vCPUs (AMD EPYC).", "HSE06 band edges of a bulk crystal in our DFT code (2 atoms): 5 s on 16 vCPUs (AMD EPYC).", "r²SCAN+rVV10 relaxation of a slab in our DFT code, 3 runs (80 to 188 atoms): 155 to 1,233 s each on 16 vCPUs (Intel Xeon).", "r²SCAN+rVV10 single point of a slab in our DFT code (188 atoms): 358 s on 60 vCPUs (Intel Xeon).", "r²SCAN+rVV10 single point of a slab in our DFT code, 2 runs (80 to 108 atoms): 229 to 256 s each on 16 vCPUs (Intel Xeon)."]}